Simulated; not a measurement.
{"formula": "Sr5In9", "space_group": "R-3m", "property": "plasma frequency and Fermi velocity", "method": {"name": "r²SCAN", "program": "The DFT code and BoltzTraP2 26.3.1", "known_error": "In our tests on 28 metals, its plasma frequencies missed the measured ones by 13% in the median and were mostly too high, most of all in the magnets Fe and FeSn, at 1.7 and 2.6 times the measured."}, "notes": ["BoltzTraP2 interpolated the bands from 1008 irreducible k-points. The sums over the Fermi surface are at 300 K, without spin–orbit coupling. The plasma frequency is Drude's, unscreened. All electrons are taken to have one mean free path λ, which isn't calculated. Correlations that make electrons heavier are left out."], "structure": {"cell": {"a": 6.259, "c": 37.468}, "sites": [["Sr", "3a", 0, 0, 0], ["Sr", "6c", 0, 0, 0.183], ["Sr", "6c", 0, 0, 0.2823], ["In", "3b", 0, 0, 0.5], ["In", "6c", 0, 0, 0.3701], ["In", "18h", 0.1609, 0.8391, 0.0998]], "relaxed_in": "r²SCAN", "starting_structure": "a guess, made by putting other elements into another crystal's structure, and relaxing or resizing it with learned potentials"}, "values": {"plasma_frequency_eV": 3.25, "rms_fermi_velocity_1e5_m_per_s": 5.57, "resistivity_times_mean_free_path_1e-16_ohm_m2": 28.0, "lowest_plasma_frequency_eV": 1.7, "highest_plasma_frequency_eV": 3.8, "resistivity_times_mean_free_path_along_best_axis_1e-16_ohm_m2": 21.3, "resistivity_times_mean_free_path_along_worst_axis_1e-16_ohm_m2": 76.3}, "ground_state": {"method": "r²SCAN", "program": "dft", "energy_above_hull_meV_per_atom": 80, "magnetic_order": "none"}, "notes_on_the_results": {"notes": ["The plasma frequency is 3.80 eV in the ab plane and 1.70 along c, with a root mean square of 3.25. On their own k-mesh, these sums have 0.39 states per eV and atom at the Fermi level.", "The resistivity times λ is 21.3 × 10⁻¹⁶ Ω m² in the ab plane and 76.3 along c, with a harmonic mean of 28.0."]}, "run_times": {"this_property": ["r²SCAN single point with band energies, 9 runs (14 atoms, 128 k-points): from 9 s (bands at 32 k-points) to 87 s (bands at 320 k-points) on 16 vCPUs (AMD EPYC), summing to 5.9 min.", "BoltzTraP2, band interpolation and Boltzmann transport, 5 runs (14 atoms, 8 bands): from 3 s (32 irreducible k-points) to 9 s (1,008 irreducible k-points) on 4 vCPUs (AMD EPYC), summing to 26 s.", "Together these used 96 vCPU-minutes."]}}